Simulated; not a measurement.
{"series": "Adsorption of HfF4 on metals with adsorbed O", "what_changes": "the metal, with its usual cover of O", "about": "These values are gathered from the members' own records, and the series may have further members that aren't given here. A pair of members is compared in the methods that have both. The methods disagree on it if two put it in opposite orders, each by more than any stated margin, and it's otherwise too close to tell if one is within that margin. Signs are counted likewise. A percentage is null where the mean size is within the margin. Agreement between methods doesn't show that they're right.", "quantities": [{"quantity": "adsorption energy, in eV", "methods_and_checks": ["Plane-wave PAW DFT, with one adsorbate in a periodic slab's cell. A learned potential proposed the poses, r²SCAN+rVV10 relaxed the best, and the other functionals took its lowest structure, which they relaxed again on metals and left as it was elsewhere, so another form may be lower in them. Each value is for the lowest structure found in which the adsorbate stays whole, counted from the clean slab and the free adsorbate, and is negative for binding. A member that reacted in every start, or in effect in its lowest structure, is missing. Reactions weren't searched for and no barrier was calculated, so a member with no remark on a lower product may be only metastable too. Members can also differ in their cell, as each one's coverage shows, and unlike surfaces in their slab's thickness and in how fully they're ended."], "members": [{"member": "Mo(110), with half a layer of O in threefold hollows (2×1)", "note": "0.9 per nm²; Hf bonded to the surface's O at 2.24 Å; its class is unchecked against measurements", "r²SCAN+rVV10": -1.94, "rev-vdW-DF2": -1.47, "vdW-DF2": -1.44}, {"member": "Ru(0001), with a quarter layer of O in hcp hollows (2×2)", "note": "1.0 per nm²; Hf bonded to the surface's O at 2.17 Å; its class is unchecked against measurements", "r²SCAN+rVV10": -1.58, "rev-vdW-DF2": -1.1, "vdW-DF2": -1.05}, {"member": "W(110), with half a layer of O in threefold hollows (2×1)", "note": "0.9 per nm²; Hf bonded to the surface's O at 2.26 Å; its class is unchecked against measurements", "r²SCAN+rVV10": -1.68, "rev-vdW-DF2": -1.27, "vdW-DF2": -1.22}], "agreement": {"margin": 0.05, "all methods": {"on_each_member's_sign": {"agree": 3, "disagree": 0}, "on_each_pair's_order": {"agree": 3, "disagree": 0}}, "rev-vdW-DF2 against r²SCAN+rVV10": {"on_each_member's_sign": {"agree": 3, "disagree": 0}, "on_each_pair's_order": {"agree": 3, "disagree": 0}, "mean_difference": 0.453, "mean_absolute_difference_as_percent_of_the_mean_size": 26.2, "mean_absolute_difference_in_changes_between_members_as_percent_of_their_mean_size": 19.4}, "vdW-DF2 against r²SCAN+rVV10": {"on_each_member's_sign": {"agree": 3, "disagree": 0}, "on_each_pair's_order": {"agree": 3, "disagree": 0}, "mean_difference": 0.497, "mean_absolute_difference_as_percent_of_the_mean_size": 28.7, "mean_absolute_difference_in_changes_between_members_as_percent_of_their_mean_size": 19.4}}}]}